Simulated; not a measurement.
{"series": "Ordered monolayers: R–COOH → RCOO* + H*; bare monoclinic HfO₂(001); 3.79 molecules per nm²", "what_changes": "the tail", "about": "These values are gathered from the members' own records, and the series may have further members that aren't given here. A pair of members is compared in the methods that have both. The methods disagree on it if two put it in opposite orders, each by more than any stated margin, and it's otherwise too close to tell if one is within that margin. Signs are counted likewise. A percentage is null where the mean size is within the margin. Agreement between methods doesn't show that they're right.", "quantities": [{"quantity": "the energy of the equation, per molecule, in eV", "methods_and_checks": ["Plane-wave PAW DFT in VASP 6.6.1, at 0 K with no vibrations. rev-vdW-DF2 relaxed the structures, and r²SCAN+rVV10, optB88-vdW and BEEF-vdW are single points on those. These calculations missed our marks against measured monolayers, as their changes of work function are off by 69 to 87%, mostly too negative, and their energies are unchecked. A second, harder search of 55 random layers found a packing over 0.1 eV lower for 3 of them, by up to 0.3 eV (16%). It moved their changes of work function, which depend strongly on the packing, by about 0.14 eV (12%) on average, and by up to 1.6 eV."], "members": [{"member": "R = ethyl", "note": "One of the face's O has moved by 0.8 Å under the layer, and the values include that change of the face.", "rev-vdW-DF2": -2.41, "r²SCAN+rVV10": -2.69, "optB88-vdW": -2.6, "BEEF-vdW": -1.77}, {"member": "R = butyl", "note": "One of the face's O has moved by 0.8 Å under the layer, and the values include that change of the face.", "rev-vdW-DF2": -2.55, "r²SCAN+rVV10": -2.84, "optB88-vdW": -2.81, "BEEF-vdW": -1.85}, {"member": "R = 1H,1H,2H,2H-perfluorohexyl", "note": "One of the face's O has moved by 0.8 Å under the layer, and the values include that change of the face.", "rev-vdW-DF2": -2.73, "r²SCAN+rVV10": -3.11, "optB88-vdW": -3.14, "BEEF-vdW": -2.24}, {"member": "R = pentafluorophenyl", "note": "One of the face's O has moved by 0.8 Å under the layer, and the values include that change of the face.", "rev-vdW-DF2": -2.73, "r²SCAN+rVV10": -3.14, "optB88-vdW": -3.1, "BEEF-vdW": -2.12}, {"member": "R = phenyl", "note": "One of the face's O has moved by 0.8 Å under the layer, and the values include that change of the face.", "rev-vdW-DF2": -2.62, "r²SCAN+rVV10": -2.93, "optB88-vdW": -2.89, "BEEF-vdW": -1.96}, {"member": "R = benzyl", "note": "One of the face's O has moved by 0.8 Å under the layer, and the values include that change of the face.", "rev-vdW-DF2": -2.72, "r²SCAN+rVV10": -3.04, "optB88-vdW": -3.03, "BEEF-vdW": -2.0}, {"member": "R = octyl", "note": "One of the face's O has moved by 0.8 Å under the layer, and the values include that change of the face.", "rev-vdW-DF2": -2.89, "r²SCAN+rVV10": -3.18, "optB88-vdW": -3.3, "BEEF-vdW": -2.21}, {"member": "R = 1H,1H,2H,2H-perfluorodecyl", "note": "One of the face's O has moved by 0.8 Å under the layer, and the values include that change of the face.", "rev-vdW-DF2": -2.97, "r²SCAN+rVV10": -3.43, "optB88-vdW": -3.6, "BEEF-vdW": -2.61}, {"member": "R = 11-aminoundecyl", "note": "One of the face's O has moved by 0.8 Å under the layer, and the values include that change of the face.", "rev-vdW-DF2": -3.27, "r²SCAN+rVV10": -3.57, "optB88-vdW": -3.82, "BEEF-vdW": -2.51}, {"member": "R = 11-hydroxyundecyl", "note": "One of the face's O has moved by 0.8 Å under the layer, and the values include that change of the face.", "rev-vdW-DF2": -3.25, "r²SCAN+rVV10": -3.56, "optB88-vdW": -3.78, "BEEF-vdW": -2.43}, {"member": "R = undec-10-enyl", "note": "One of the face's O has moved by 0.8 Å under the layer, and the values include that change of the face.", "rev-vdW-DF2": -3.11, "r²SCAN+rVV10": -3.4, "optB88-vdW": -3.6, "BEEF-vdW": -2.37}, {"member": "R = undecyl", "note": "One of the face's O has moved by 0.8 Å under the layer, and the values include that change of the face.", "rev-vdW-DF2": -3.18, "r²SCAN+rVV10": -3.45, "optB88-vdW": -3.69, "BEEF-vdW": -2.42}, {"member": "R = 12,12,12-trifluorododecyl", "note": "One of the face's O has moved by 0.8 Å under the layer, and the values include that change of the face.", "rev-vdW-DF2": -3.32, "r²SCAN+rVV10": -3.62, "optB88-vdW": -3.9, "BEEF-vdW": -2.59}, {"member": "R = biphenyl-4-yl", "note": "One of the face's O has moved by 0.8 Å under the layer, and the values include that change of the face.", "rev-vdW-DF2": -2.96, "r²SCAN+rVV10": -3.28, "optB88-vdW": -3.35, "BEEF-vdW": -2.27}, {"member": "R = dodecyl", "note": "One of the face's O has moved by 0.8 Å under the layer, and the values include that change of the face.", "rev-vdW-DF2": -3.26, "r²SCAN+rVV10": -3.54, "optB88-vdW": -3.81, "BEEF-vdW": -2.48}, {"member": "R = octadecyl", "note": "One of the face's O has moved by 0.8 Å under the layer, and the values include that change of the face.", "rev-vdW-DF2": -3.76, "r²SCAN+rVV10": -4.06, "optB88-vdW": -4.52, "BEEF-vdW": -2.83}], "agreement": {"margin": 0.1, "all methods": {"on_each_member's_sign": {"agree": 16, "disagree": 0}, "on_each_pair's_order": {"agree": 90, "disagree": 4, "too_close_to_tell": 26}}, "r²SCAN+rVV10 against rev-vdW-DF2": {"on_each_member's_sign": {"agree": 16, "disagree": 0}, "on_each_pair's_order": {"agree": 98, "disagree": 0, "too_close_to_tell": 22}, "mean_difference": -0.319, "mean_absolute_difference_as_percent_of_the_mean_size": 10.7, "mean_absolute_difference_in_changes_between_members_as_percent_of_their_mean_size": 12.8}, "optB88-vdW against rev-vdW-DF2": {"on_each_member's_sign": {"agree": 16, "disagree": 0}, "on_each_pair's_order": {"agree": 100, "disagree": 0, "too_close_to_tell": 20}, "mean_difference": -0.451, "mean_absolute_difference_as_percent_of_the_mean_size": 15.1, "mean_absolute_difference_in_changes_between_members_as_percent_of_their_mean_size": 43.6}, "BEEF-vdW against rev-vdW-DF2": {"on_each_member's_sign": {"agree": 16, "disagree": 0}, "on_each_pair's_order": {"agree": 90, "disagree": 4, "too_close_to_tell": 26}, "mean_difference": 0.692, "mean_absolute_difference_as_percent_of_the_mean_size": 23.2, "mean_absolute_difference_in_changes_between_members_as_percent_of_their_mean_size": 34.7}}}, {"quantity": "the change of work function, in eV", "methods_and_checks": ["Plane-wave PAW DFT in VASP 6.6.1, at 0 K with no vibrations. rev-vdW-DF2 relaxed the structures, and r²SCAN+rVV10, optB88-vdW and BEEF-vdW are single points on those. These calculations missed our marks against measured monolayers, as their changes of work function are off by 69 to 87%, mostly too negative, and their energies are unchecked. A second, harder search of 55 random layers found a packing over 0.1 eV lower for 3 of them, by up to 0.3 eV (16%). It moved their changes of work function, which depend strongly on the packing, by about 0.14 eV (12%) on average, and by up to 1.6 eV."], "members": [{"member": "R = ethyl", "note": "One of the face's O has moved by 0.8 Å under the layer, and the values include that change of the face.", "rev-vdW-DF2": -2.26, "r²SCAN+rVV10": -2.32, "optB88-vdW": -2.27, "BEEF-vdW": -2.21}, {"member": "R = butyl", "note": "One of the face's O has moved by 0.8 Å under the layer, and the values include that change of the face.", "rev-vdW-DF2": -2.14, "r²SCAN+rVV10": -2.2, "optB88-vdW": -2.15, "BEEF-vdW": -2.11}, {"member": "R = 1H,1H,2H,2H-perfluorohexyl", "note": "One of the face's O has moved by 0.8 Å under the layer, and the values include that change of the face.", "rev-vdW-DF2": -0.36, "r²SCAN+rVV10": -0.39, "optB88-vdW": -0.35, "BEEF-vdW": -0.29}, {"member": "R = pentafluorophenyl", "note": "One of the face's O has moved by 0.8 Å under the layer, and the values include that change of the face.", "rev-vdW-DF2": -1.17, "r²SCAN+rVV10": -1.23, "optB88-vdW": -1.16, "BEEF-vdW": -1.1}, {"member": "R = phenyl", "note": "One of the face's O has moved by 0.8 Å under the layer, and the values include that change of the face.", "rev-vdW-DF2": -2.6, "r²SCAN+rVV10": -2.67, "optB88-vdW": -2.62, "BEEF-vdW": -2.57}, {"member": "R = benzyl", "note": "One of the face's O has moved by 0.8 Å under the layer, and the values include that change of the face.", "rev-vdW-DF2": -1.95, "r²SCAN+rVV10": -2.0, "optB88-vdW": -1.96, "BEEF-vdW": -1.91}, {"member": "R = octyl", "note": "One of the face's O has moved by 0.8 Å under the layer, and the values include that change of the face.", "rev-vdW-DF2": -2.25, "r²SCAN+rVV10": -2.31, "optB88-vdW": -2.26, "BEEF-vdW": -2.21}, {"member": "R = 1H,1H,2H,2H-perfluorodecyl", "note": "One of the face's O has moved by 0.8 Å under the layer, and the values include that change of the face.", "rev-vdW-DF2": -0.35, "r²SCAN+rVV10": -0.39, "optB88-vdW": -0.35, "BEEF-vdW": -0.28}, {"member": "R = 11-aminoundecyl", "note": "One of the face's O has moved by 0.8 Å under the layer, and the values include that change of the face.", "rev-vdW-DF2": -3.1, "r²SCAN+rVV10": -3.17, "optB88-vdW": -3.11, "BEEF-vdW": -3.03}, {"member": "R = 11-hydroxyundecyl", "note": "One of the face's O has moved by 0.8 Å under the layer, and the values include that change of the face.", "rev-vdW-DF2": -2.14, "r²SCAN+rVV10": -2.2, "optB88-vdW": -2.15, "BEEF-vdW": -2.09}, {"member": "R = undec-10-enyl", "note": "One of the face's O has moved by 0.8 Å under the layer, and the values include that change of the face.", "rev-vdW-DF2": -1.92, "r²SCAN+rVV10": -1.96, "optB88-vdW": -1.93, "BEEF-vdW": -1.88}, {"member": "R = undecyl", "note": "One of the face's O has moved by 0.8 Å under the layer, and the values include that change of the face.", "rev-vdW-DF2": -2.06, "r²SCAN+rVV10": -2.11, "optB88-vdW": -2.07, "BEEF-vdW": -2.02}, {"member": "R = 12,12,12-trifluorododecyl", "note": "One of the face's O has moved by 0.8 Å under the layer, and the values include that change of the face.", "rev-vdW-DF2": -1.05, "r²SCAN+rVV10": -1.09, "optB88-vdW": -1.06, "BEEF-vdW": -1.01}, {"member": "R = biphenyl-4-yl", "note": "One of the face's O has moved by 0.8 Å under the layer, and the values include that change of the face.", "rev-vdW-DF2": -2.76, "r²SCAN+rVV10": -2.83, "optB88-vdW": -2.78, "BEEF-vdW": -2.72}, {"member": "R = dodecyl", "note": "One of the face's O has moved by 0.8 Å under the layer, and the values include that change of the face.", "rev-vdW-DF2": -2.13, "r²SCAN+rVV10": -2.18, "optB88-vdW": -2.14, "BEEF-vdW": -2.09}, {"member": "R = octadecyl", "note": "One of the face's O has moved by 0.8 Å under the layer, and the values include that change of the face.", "rev-vdW-DF2": -2.11, "r²SCAN+rVV10": -2.16, "optB88-vdW": -2.11, "BEEF-vdW": -2.06}], "agreement": {"margin": 0.3, "all methods": {"on_each_member's_sign": {"agree": 14, "disagree": 0, "too_close_to_tell": 2}, "on_each_pair's_order": {"agree": 83, "disagree": 0, "too_close_to_tell": 37}}, "r²SCAN+rVV10 against rev-vdW-DF2": {"on_each_member's_sign": {"agree": 16, "disagree": 0}, "on_each_pair's_order": {"agree": 84, "disagree": 0, "too_close_to_tell": 36}, "mean_difference": -0.0538, "mean_absolute_difference_as_percent_of_the_mean_size": 2.8, "mean_absolute_difference_in_changes_between_members_as_percent_of_their_mean_size": 1.6}, "optB88-vdW against rev-vdW-DF2": {"on_each_member's_sign": {"agree": 16, "disagree": 0}, "on_each_pair's_order": {"agree": 84, "disagree": 0, "too_close_to_tell": 36}, "mean_difference": -0.0075, "mean_absolute_difference_as_percent_of_the_mean_size": 0.5, "mean_absolute_difference_in_changes_between_members_as_percent_of_their_mean_size": 1.0}, "BEEF-vdW against rev-vdW-DF2": {"on_each_member's_sign": {"agree": 14, "disagree": 0, "too_close_to_tell": 2}, "on_each_pair's_order": {"agree": 83, "disagree": 0, "too_close_to_tell": 37}, "mean_difference": 0.0481, "mean_absolute_difference_as_percent_of_the_mean_size": 2.5, "mean_absolute_difference_in_changes_between_members_as_percent_of_their_mean_size": 1.8}}}]}